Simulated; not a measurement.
{"formula": "Ca4GeBr4", "space_group": "C2/m", "property": "Bader charges", "method": {"name": "r²SCAN+rVV10, with Bader's analysis of the density", "program": "our DFT code", "known_error": "In our tests on over 100 crystals, our DFT code's and VASP's mean charges of an element differed by 0.01 e in the median, and by about 0.3 e at most, in perchlorates, where our DFT code's match a calculation with all the electrons."}, "notes": ["A Bader charge is not an oxidation state: in a salt it's usually smaller, and in an alloy it also counts how the atoms share the space.", "Our own script averages the atoms' charges, and gives any maximum of the density on a bond between two like atoms of a non-metal or metalloid to those atoms."], "caution": "The crystal's structure or ground state is in some doubt; see the notes after the results.", "values": {"mean_charges_e": {"Ca": 1.45, "Ge": -2.39, "Br": -0.85}, "mean_basin_volumes_Å3": {"Ca": 14.8, "Ge": 44.7, "Br": 41.0}}, "structure": {"cell": {"a": 14.178, "b": 4.286, "c": 10.214, "beta": 119.25}, "sites": [["Ca", "4i", 0.1865, 0, 0.2835], ["Ca", "4i", 0.4152, 0, 0.0985], ["Ge", "2a", 0, 0, 0], ["Br", "4i", 0.197, 0, 0.7966], ["Br", "4i", 0.3857, 0, 0.5834]], "relaxed_in": "r²SCAN+rVV10", "starting_structure": "a guess, made by putting other elements into another crystal's structure, and relaxing or resizing it with learned potentials"}, "ground_state": {"method": "r²SCAN+rVV10", "program": "our DFT code", "energy_above_hull_meV_per_atom": 0, "magnetic_order": "none"}, "notes_on_the_results": {"notes": ["The remaining notes are on the crystal's structure and ground state.", "At its size, the gap in r²SCAN+rVV10 is typically 20 to 40% too narrow, by our tests, and can be under half the real one."]}, "run_times": {"this_property": ["Our DFT code, r²SCAN+rVV10 single point with Bader charges (9 atoms, 144 k-points): 45 s on 4 vCPUs (Intel Xeon)."]}}